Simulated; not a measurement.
{"material": "amorphous Al₅₀Ta₃₀Si₂₀ oxide", "family": "silicate, aluminate and oxynitride glasses", "design": {"Al": 50, "Mg": 0, "Sr": 0, "La": 0, "Y": 0, "Sc": 0, "Ta": 30, "Ti": 0, "nitrogen": 0}, "nominal_atomic_percent": {"Al": 17.24, "Ta": 10.35, "Si": 6.9, "O": 65.52}, "method": "One small cell of this glass, which a learned potential quenched from the melt. r²SCAN in the DFT code relaxed the atoms without spin, in a cell whose volume the potential had set, and HSE06 was run on the result. A gap lies between a cell's highest filled and lowest empty levels at Γ, so tail and defect states count. The formation energy is from the elements' crystals and O₂ and N₂ molecules, with no correction. The quench is many orders of magnitude faster than any real melt's, and the glass has no hydrogen or pores, so a deposited film may be denser or lighter. This composition may crystallise or unmix when it is really melted.", "check_against_measurements": "None of these values has been checked against measurements.", "atoms_in_the_cell": {"Al": 14, "O": 51, "Si": 5, "Ta": 8}, "shows_crystalline_order": false, "formation_energy_ev_per_atom": -3.026, "r2scan_gap_ev": 4.217, "hse06_gap_ev": 5.385, "relaxation": {"converged": true, "steps": 9, "energy_change_ev": -0.229, "largest_force_left_ev_per_angstrom": 0.021}, "structure_from_the_learned_potential": {"cubic_cell_side_angstrom": 10.217, "positions_angstrom": {"Al": [[8.088, 5.745, 3.399], [4.3, 9.162, 6.611], [6.503, 3.409, 1.68], [6.745, 3.668, 9.209], [5.543, 3.667, 4.172], [8.504, 7.152, 6.106], [7.64, 6.301, 0.289], [6.089, 0.942, 0.539], [4.999, 1.705, 6.143], [2.238, 8.356, 8.212], [3.639, 7.842, 2.823], [3.226, 3.354, 2.031], [7.858, 0.318, 2.867], [2.019, 5.4, 7.565]], "O": [[1.367, 6.835, 8.634], [0.586, 2.383, 10.204], [3.565, 7.726, 1.042], [5.051, 4.842, 5.38], [5.859, 2.567, 10.197], [6.244, 7.282, 10.195], [8.366, 6.762, 1.91], [8.929, 6.463, 9.342], [6.443, 9.978, 9.469], [4.907, 3.646, 2.432], [4.02, 8.67, 8.449], [7.546, 7.079, 4.541], [4.474, 2.144, 4.456], [0.047, 8.161, 3.308], [5.799, 0.318, 6.994], [8.584, 9.419, 1.714], [4.865, 10.058, 1.111], [1.116, 10.135, 4.917], [9.701, 5.17, 3.775], [8.524, 0.576, 6.392], [7.032, 1.605, 1.922], [7.072, 4.314, 3.244], [1.513, 9.697, 9.037], [6.872, 9.585, 3.942], [8.352, 5.461, 6.422], [4.345, 2.963, 7.154], [9.504, 3.18, 5.627], [3.729, 5.569, 7.605], [3.073, 9.391, 3.539], [1.356, 4.057, 8.384], [5.325, 7.53, 3.13], [10.172, 7.627, 5.893], [0.66, 1.451, 7.211], [0.279, 7.753, 0.72], [8.934, 0.215, 8.991], [2.442, 6.988, 3.836], [1.429, 2.333, 4.704], [2.825, 3.727, 0.408], [9.109, 1.171, 3.739], [2.804, 1.692, 2.427], [8.09, 2.943, 8.281], [6.206, 4.587, 7.8], [0.593, 5.126, 0.374], [7.746, 8.217, 7.257], [6.603, 2.737, 5.55], [7.184, 4.602, 0.45], [5.369, 8.212, 5.658], [3.632, 0.462, 5.956], [2.546, 8.354, 6.47], [2.194, 4.317, 3.103], [1.483, 5.267, 5.91]], "Si": [[4.757, 4.526, 6.949], [1.385, 3.825, 9.963], [9.451, 8.101, 1.932], [0.223, 6.531, 9.863], [6.221, 8.155, 4.302]], "Ta": [[9.976, 1.255, 5.368], [2.87, 0.977, 4.138], [7.471, 9.931, 7.773], [0.959, 4.268, 4.456], [0.406, 0.961, 8.942], [1.348, 8.16, 4.781], [4.881, 8.534, 0.001], [7.915, 3.697, 6.569]]}}, "structure_relaxed_by_dft": {"cubic_cell_side_angstrom": 10.217, "positions_angstrom": {"Al": [[8.09, 5.752, 3.393], [4.233, 9.127, 6.587], [6.485, 3.417, 1.669], [6.683, 3.684, 9.198], [5.529, 3.69, 4.18], [8.48, 7.138, 6.092], [7.633, 6.316, 0.292], [6.109, 0.943, 0.518], [4.944, 1.713, 6.188], [2.247, 8.322, 8.214], [3.62, 7.824, 2.82], [3.211, 3.361, 2.053], [7.871, 0.308, 2.838], [2.049, 5.377, 7.564]], "O": [[1.37, 6.798, 8.635], [0.623, 2.349, 10.177], [3.56, 7.744, 1.028], [4.995, 4.871, 5.353], [5.823, 2.579, 10.212], [6.253, 7.321, 0.012], [8.376, 6.773, 1.903], [8.928, 6.451, 9.349], [6.471, 9.997, 9.439], [4.897, 3.653, 2.445], [4.034, 8.675, 8.433], [7.518, 7.078, 4.531], [4.483, 2.129, 4.483], [0.041, 8.214, 3.292], [5.87, 0.39, 6.967], [8.608, 9.437, 1.657], [4.922, 10.037, 1.13], [1.133, 10.154, 4.894], [9.698, 5.207, 3.791], [8.514, 0.688, 6.415], [7.05, 1.609, 1.903], [7.074, 4.321, 3.221], [1.574, 9.632, 9.12], [6.856, 9.572, 3.875], [8.349, 5.446, 6.438], [4.312, 3.01, 7.154], [9.548, 3.202, 5.62], [3.749, 5.602, 7.624], [3.087, 9.364, 3.604], [1.402, 4.027, 8.371], [5.309, 7.511, 3.097], [10.138, 7.626, 5.865], [0.673, 1.354, 7.256], [0.303, 7.725, 0.721], [8.976, 0.19, 8.974], [2.404, 6.984, 3.81], [1.444, 2.335, 4.745], [2.836, 3.712, 0.42], [9.112, 1.103, 3.778], [2.824, 1.692, 2.48], [8.034, 2.927, 8.309], [6.215, 4.587, 7.76], [0.595, 5.086, 0.361], [7.72, 8.251, 7.219], [6.611, 2.824, 5.559], [7.145, 4.623, 0.43], [5.338, 8.239, 5.627], [3.614, 0.468, 6.02], [2.514, 8.314, 6.466], [2.167, 4.284, 3.145], [1.524, 5.267, 5.904]], "Si": [[4.751, 4.554, 6.924], [1.402, 3.792, 9.953], [9.464, 8.112, 1.907], [0.231, 6.498, 9.872], [6.196, 8.16, 4.272]], "Ta": [[9.998, 1.271, 5.375], [2.878, 0.971, 4.168], [7.476, 9.975, 7.753], [0.931, 4.275, 4.491], [0.454, 0.883, 8.974], [1.331, 8.176, 4.753], [4.877, 8.545, 0.003], [7.927, 3.674, 6.6]]}}, "run_times": ["a learned potential's quench at 7 K/ps in LAMMPS, 4 melts to a run, 4 runs (398 to 400 atoms): 3,467 to 3,906 s each on 4 vCPUs (AMD EPYC).", "a learned potential's quench of 6 small cells in LAMMPS (81 atoms): 228 s on 4 vCPUs (AMD EPYC).", "r²SCAN relaxation, 6 runs (78 to 81 atoms): 26 to 47 s each on 16 vCPUs (AMD EPYC, Intel Xeon).", "r²SCAN single point, 6 runs (78 to 81 atoms): 5 to 17 s each on 16 vCPUs (AMD EPYC, Intel Xeon).", "HSE06 single point, 6 runs (78 to 81 atoms): 14 to 62 s each on 16 vCPUs (AMD EPYC, Intel Xeon)."]}